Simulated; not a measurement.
{"property": "ideal tensile strength", "host": "RuGa", "host_structure": "B2", "load": "tension along [1 1 1]", "series": ["Ideal strengths of B2 RuGa", "The ideal strength of B2 crystals in tension along [1 1 1]"], "definition": "The crystal is stretched along [1 1 1], which is z, with its atoms and the other five stresses relaxed. The x axis is along [1 -1 0]. The ideal strength is the first peak of the true stress against the engineering strain, along a path that keeps the cell's periodicity and the symmetry that the load leaves. It is an upper bound for a crystal with no defects, and real ones usually fail far below it.", "method": "r²SCAN, PBEsol and RPBE each relaxed the crystal and followed its own path, in VASP 6.6.1 (a patched build), in a cell of 2 atoms with 5,488 k-points and Methfessel–Paxton smearing of 0.2 eV. All values are from plane waves to 600 eV and the PAW datasets Ru_sv_GW and Ga_h. Stresses were corrected for the basis's Pulay stress. An optimiser of ours relaxed whatever the load's symmetry leaves free, until what was left should change the stress by about 1% or 0.02 GPa, though a point, even the peak, can be some 6% high where the crystal is about to give way. The highest point was then nudged, within that symmetry, and relaxed again more tightly. A fall of under 2% or 0.12 GPa isn't counted as a peak. The peak is the highest calculated point, so its strain can be off by half a step, and its stress can be about 2% low. The runs had no spin. r²SCAN's path was tested near its highest stress, and further back if it was unstable there. The test took the phonons by finite displacements (Phonopy), at the 16 wavevectors of a supercell of 32 atoms with 200 k-points, and long waves in every direction from the elastic constants under that stress. It misses instabilities at other wavevectors, and any that has healed by that strain. Wavevectors are in the conventional cell's reciprocal vectors. There is no spin–orbit coupling, zero-point motion or temperature.", "known_errors": "On the cases calculated so far, the main method missed its check against published measurements, most of them taken from abstracts or at second hand: the limit in tension should be at least the strength of the best whiskers, nanowires and sheets, and was 2.4 times that at the median of 31 axes. But it was over 10% below in 5, mostly fcc metals along [1 1 0], whose measurements are themselves doubtful. Over all, the order was right in 84% of the pairs whose measurements differ by over 30%. In a sample of cases, a finer k-mesh with less smearing moved most peaks by under 1%, but several metals' by up to 7%. Where a curve pauses, the mesh can also decide whether that pause counts as the first peak, and so change the value severalfold. Single points in a second code, our DFT code, on the same structures gave most peak stresses within 2%, and all over 1 GPa within 6%. A metal's first slope is less certain than its peak. ", "doubts": ["Some of these results are doubtful; see the notes after them."], "peak_stress_GPa": {"r2SCAN": 14.0, "PBEsol": 16.0, "RPBE": 13.4}, "agreement": "The methods span 2.6 GPa, or 18% of their mean size.", "strain_at_the_peak_percent": {"r2SCAN": 8.7, "PBEsol": 37.5, "RPBE": 40.0}, "how_the_path_ends": {"r2SCAN, PBEsol and RPBE": "The stress passes through a smooth peak."}, "earlier_instability": "In r²SCAN the path becomes unstable at about 5.5% strain and 11.7 GPa, which is 84% of its highest stress, by a soft phonon at q = (0.5, 0.5, 0.5). Beyond that the crystal would leave this path. It may fail there, or turn into a less symmetric form that carries more, which wasn't followed.", "peak_stress_over_modulus_under_this_load_r2SCAN": 0.045, "unstrained_crystal": {"space_group": "Pm-3m (221)", "conventional_cell_to_which_the_indices_refer": {"r2SCAN": {"a_ang": 2.999}, "PBEsol": {"a_ang": 2.991}, "RPBE": {"a_ang": 3.048}}, "modulus_under_this_load_from_the_elastic_constants_r2SCAN_GPa": 314, "the_same_from_a_parabola_through_the_path's_first_three_points_r2SCAN_GPa": 311, "structure_r2SCAN": {"cell_ang": [[2.12, 1.224, 1.731], [-2.12, 1.224, 1.731], [0.0, -2.449, 1.731]], "atoms_ang": ["Ru 0.000 0.000 0.000", "Ga 0.000 0.000 2.597"]}}, "path_r2SCAN": {"columns": ["strain_percent", "stress_GPa", "energy_meV_per_atom", "volume_change_percent", "strain_along_x_percent", "strain_along_y_percent", "the_Ru–Ga_bond_that_stretches_most_ang"], "rows": ["0.0 | 0.0 | 0.0 | 0.0 | 0.0 | 0.0 | 2.597", "1.0 | 2.93 | 1.3 | 0.5 | -0.3 | -0.3 | 2.623", "2.5 | 6.63 | 7.3 | 1.1 | -0.7 | -0.7 | 2.662", "5.0 | 11.2 | 25.9 | 2.3 | -1.3 | -1.3 | 2.727", "6.2 | 12.7 | 38.0 | 2.8 | -1.7 | -1.7 | 2.759", "7.5 | 13.8 | 51.4 | 3.3 | -2.0 | -2.0 | 2.792", "8.7 | 14.0 | 64.8 | 3.7 | -2.3 | -2.3 | 2.823", "10.0 | 13.7 | 79.3 | 4.1 | -2.7 | -2.7 | 2.857", "12.5 | 13.3 | 105.7 | 4.9 | -3.4 | -3.4 | 2.922"]}, "tests_of_stability_r2SCAN": {"columns": ["strain_percent", "lowest_phonon", "stiffness_of_the_softest_long_wave_GPa"], "rows": ["5.0 | 1.30 THz at q = (0.5, 0.5, 0.5) | 62.4", "6.2 | 1.67i THz at q = (0.5, 0.5, 0.5) | 50.2", "7.5 | 2.78i THz at q = (0.5, 0.5, 0.5) | 32.7"]}, "path_PBEsol_strain_percent_and_stress_GPa": "0.0 0.01; 1.0 2.97; 2.5 6.72; 5.0 11.2; 7.5 13.4; 8.8 13.6; 9.4 13.6; 10.0 13.7; 12.5 14.4; 15.0 15.0; 17.5 15.2; 20.0 15.3; 22.5 15.4; 25.0 15.6; 27.5 15.6; 30.0 15.4; 32.5 15.5; 35.0 15.8; 37.5 16.0; 40.0 16.0; 42.5 15.7; 45.0 15.2", "path_RPBE_strain_percent_and_stress_GPa": "0.0 0.02; 1.0 2.47; 2.5 5.57; 5.0 9.12; 7.5 10.6; 8.8 10.7; 9.4 10.7; 10.0 10.8; 12.5 11.4; 15.0 11.9; 17.5 12.1; 20.0 12.2; 22.5 12.4; 25.0 12.6; 27.5 12.7; 30.0 12.7; 32.5 12.9; 35.0 13.2; 37.5 13.4; 40.0 13.4; 42.5 13.3; 45.0 12.9", "at_the_highest_stress_r2SCAN": {"space_group": "R-3m (166)", "stresses_xx_yy_zz_yz_xz_xy_GPa_tension_positive": [-0.01, -0.01, 14.0, 0.0, 0.0, 0.0], "bonds_in_the_cell_with_their_lengths_unstrained_and_here_ang": ["2 Ru–Ga: 2.60 to 2.82", "3 Ru–Ru: 3.00 to 3.04", "3 Ga–Ga: 3.00 to 3.04", "6 Ru–Ga: 2.60 to 2.57"], "structure": {"cell_ang": [[2.071, 1.196, 1.882], [-2.071, 1.196, 1.882], [0.0, -2.391, 1.882]], "atoms_ang": ["Ru 0.000 0.000 0.000", "Ga 0.000 0.000 2.823"]}}, "notes_on_the_results": {"doubts": ["In RPBE the structure changes abruptly, or the stress dips, just past 8.8% strain and 10.7 GPa, so its highest stress may be another form's.", "The functionals peak at very different strains, so they may not fail in the same way.", "At the highest stress, r²SCAN has a state with moments of up to 0.29 μB that is 2.0 meV an atom lower. On the same structure its stress is about 13.6 GPa, against 14.0 without spin."]}, "run_times": ["r²SCAN relaxation of the crystal, in VASP (2 atoms): 328 s on 16 vCPUs (AMD EPYC).", "r²SCAN relaxations along the path, in VASP (2 atoms): 581 s on 16 vCPUs (AMD EPYC).", "r²SCAN single point at the peak, and a trial of moments, in VASP (2 atoms): 194 s on 16 vCPUs (AMD EPYC).", "r²SCAN phonons and stiffness of the unstrained crystal, in VASP (32 atoms): 2,862 s on 32 vCPUs (AMD EPYC).", "r²SCAN phonons and stiffness of the strained crystal, in VASP, 3 runs (32 atoms): 8,296 to 9,982 s each on 32 vCPUs (AMD EPYC).", "PBEsol relaxation of the crystal, in VASP (2 atoms): 34 s on 16 vCPUs (AMD EPYC).", "PBEsol relaxations along the path, in VASP (2 atoms): 533 s on 16 vCPUs (AMD EPYC).", "RPBE relaxation of the crystal, in VASP (2 atoms): 28 s on 16 vCPUs (AMD EPYC).", "RPBE relaxations along the path, in VASP (2 atoms): 676 s on 16 vCPUs (AMD EPYC)."]}